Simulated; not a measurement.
{"formula": "GeP7", "space_group": "P2_1/c", "property": "band gap", "method": {"name": "HSE06, without phonons or spin–orbit coupling, but for the values that name the coupling", "program": "dft", "known_error": "In our tests on 150 semiconductors to which it gave 1 to 4 eV, HSE06 missed the measured gap by 0.3 eV on average, and was up to about 1 eV too narrow in ionic ones."}, "notes": ["HSE06's band edges were sought on its k-mesh, at points where the ground state's bands lie at or near their edges, and where its own levels pointed to a narrower gap. So a place that symmetry doesn't fix is usually taken from those bands, and is only rough.", "Coordinates of k are in the reciprocal axes of the conventional cell."], "values": {"band_gap_eV": 1.12, "gap_type": "indirect", "valence_top_at": "zone-boundary point k = (0.5, 0, 0)", "conduction_bottom_at": "near k = (0.08, 0.36, −0.29)", "least_direct_gap_eV": 1.47, "least_direct_gap_at": "near k = (0.15, 0, 0.05)", "band_gap_with_spin_orbit_eV": 1.12}, "structure": {"cell": {"a": 9.705, "b": 6.571, "c": 12.711, "beta": 121.2}, "sites": [["Ge", "4e", 0.151, 0.0618, 0.3932], ["P", "4e", 0.0437, 0.0733, 0.8192], ["P", "4e", 0.0539, 0.0949, 0.0839], ["P", "4e", 0.2722, 0.597, 0.4083], ["P", "4e", 0.2871, 0.564, 0.6868], ["P", "4e", 0.3618, 0.0652, 0.803], ["P", "4e", 0.3832, 0.1098, 0.3606], ["P", "4e", 0.3968, 0.0801, 0.0886]], "relaxed_in": "r²SCAN", "starting_structure": "a guess, made by putting other elements into another crystal's structure, and relaxing or resizing it with learned potentials"}, "ground_state": {"method": "r²SCAN", "program": "dft", "energy_above_hull_meV_per_atom": 79, "band_gap_eV": 0.77, "magnetic_order": "none"}, "notes_on_the_results": {"notes": ["Spin–orbit coupling doesn't change the gap in r²SCAN on this structure, and so is taken not to change HSE06's."]}, "run_times": {"this_property": ["HSE06 single point with band energies (32 atoms, 18 k-points, bands at 8 k-points): 49 s on 32 vCPUs (AMD EPYC).", "r²SCAN+SOC single point with band energies (32 atoms, 24 k-points, with a search for the band edges over many further k-points): 51 s on 16 vCPUs (AMD EPYC).", "Together these used 40 vCPU-minutes.", "Of these, the runs added for a study of the band edges with spin–orbit coupling (methods run: r²SCAN+SOC) used 14 vCPU-minutes.", "A calculation may also rest on runs that weren't added for it."]}}